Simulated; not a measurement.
{"formula": "Li2PdP4O12", "space_group": "P-1", "property": "Bader charges", "method": {"name": "r²SCAN, with Bader's analysis of the density", "program": "our DFT code", "known_error": "In our tests on over 100 crystals, our DFT code's and VASP's mean charges of an element differed by 0.01 e in the median, and by about 0.3 e at most, in perchlorates, where our DFT code's match a calculation with all the electrons."}, "notes": ["Sites are numbered by element in the order of the structure's list, and are given only where an element's atoms differ by 0.05 e or more.", "A Bader charge is not an oxidation state: in a salt it's usually smaller, and in an alloy it also counts how the atoms share the space.", "Our own script averages the atoms' charges, and gives any maximum of the density on a bond between two like atoms of a non-metal or metalloid to those atoms.", "The remaining notes are on the crystal's structure and ground state.", "In our tests on compounds of Rh, Ir, Pd, Pt or Au with oxygen or a halogen, the gap in r²SCAN was typically 30 to 50% narrower than HSE06's, which may itself be too wide."], "values": {"mean_charges_e": {"Li": 0.92, "Pd": 1.03, "P": 3.88, "O": -1.53}, "charges_of_unlike_sites_e": {"O1": -1.61, "O2": -1.44, "O3": -1.43, "O4": -1.57, "O5": -1.61, "O6": -1.54}, "mean_basin_volumes_Å3": {"Li": 3.2, "Pd": 19.5, "P": 2.8, "O": 15.9}}, "structure": {"cell": {"a": 5.218, "b": 6.974, "c": 7.1, "alpha": 108.27, "beta": 94.09, "gamma": 106.17}, "sites": [["Li", "2i", 0.354, 0.2823, 0.4336], ["Pd", "1a", 0, 0, 0], ["P", "2i", 0.132, 0.5722, 0.7723], ["P", "2i", 0.3246, 0.7873, 0.2082], ["O", "2i", 0.0468, 0.6649, 0.2606], ["O", "2i", 0.0532, 0.2912, 0.2029], ["O", "2i", 0.2891, 0.9936, 0.1992], ["O", "2i", 0.2982, 0.5612, 0.6122], ["O", "2i", 0.3242, 0.6403, 0.9836], ["O", "2i", 0.4361, 0.1932, 0.6575]], "relaxed_in": "r²SCAN", "starting_structure": "a guess, made by putting other elements into another crystal's structure, and relaxing or resizing it with learned potentials"}, "ground_state": {"method": "r²SCAN", "program": "our DFT code", "energy_above_hull_meV_per_atom": 0, "magnetic_order": "none"}, "run_times": {"this_property": ["Our DFT code, r²SCAN single point with Bader charges (19 atoms, 175 k-points): 18 s on 16 vCPUs (Intel Xeon)."]}}